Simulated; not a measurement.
{"formula": "Fr2HgTe2", "space_group": "C2/m", "property": "orbital make-up of the electronic states", "method": {"name": "r²SCAN+rVV10, with Löwdin's projections of the states", "program": "our DFT code", "known_error": "In our tests on 61 crystals, our DFT code and VASP agreed within 0.05 eV on a centre and 1 point on a share nine times in ten, but another choice of orbitals often changes a share by 10 to 60% of itself, and typically moves a centre by 0.1 eV, or by 0.3 for an early metal's d and 0.7 for a metal's p."}, "notes": ["Our DFT code projects the states on free atoms' orbitals, made orthogonal by Löwdin's method, and our own script averages over energy, so counts and shares are approximate.", "A shell's centre is the mean energy of the middle 80% of its filled states, over all its element's atoms, and its marks are the means around their 10% and 90% points. Its count includes its share of the bonds, so a formally empty shell has one too.", "Energies are from the valence-band top, and states are counted down to −17 eV. A shell may have gaps between its marks, so its centre is a mean and needn't be a level. Weight in a distant band can pull a mark far out, and the centre too.", "The shares of the highest filled and the lowest empty state are means over any states that are degenerate with them. Those within 0.3 eV can differ, since a flatter band nearby can outweigh that state.", "These states are calculated without spin–orbit coupling, which would split Hg 5d and Te 5p.", "The remaining notes are on the crystal's structure and ground state.", "Nearly all the compounds of Fr from which the hull is built are copies of like elements' compounds, so a missing competing phase is likelier than usual.", "The gap in r²SCAN+rVV10 is typically 20 to 30% too narrow, by our tests.", "With spin–orbit coupling a gap in r²SCAN+rVV10 is usually too narrow, so it needn't be nearer the real one than the gap without."], "caution": "Some of these results are doubtful; see the notes after them.", "values": {"filled_shells": {"Hg 5d": {"electrons_per_atom": 9.9, "centre_eV": -6.76, "lower_mark_eV": -7.3, "upper_mark_eV": -6.6}, "Te 5s": {"electrons_per_atom": 1.9, "centre_eV": -9.96, "lower_mark_eV": -10.7, "upper_mark_eV": -6.9}, "Te 5p": {"electrons_per_atom": 5.0, "centre_eV": -1.02, "lower_mark_eV": -3.3, "upper_mark_eV": -0.2}}, "shares_within_0.3_eV_of_the_valence_band_top_percent": {"Te 5p": 94, "Hg 5d": 1, "the rest": 4}, "shares_within_0.3_eV_of_the_conduction_band_bottom_percent": {"Te 5p": 26, "Te 5s": 16, "Hg 5d": 3, "the rest": 55}, "shares_of_the_highest_filled_state_percent": {"Te 5p": 95, "Hg 5d": 2, "the rest": 3}, "shares_of_the_lowest_empty_state_percent": {"Te 5p": 20, "Te 5s": 19, "Hg 5d": 3, "the rest": 59}}, "structure": {"cell": {"a": 16.404, "b": 6.278, "c": 4.893, "beta": 105.68}, "sites": [["Fr", "4i", 0.3448, 0, 0.0953], ["Hg", "2a", 0, 0, 0], ["Te", "4i", 0.1422, 0, 0.4034]], "relaxed_in": "r²SCAN+rVV10", "starting_structure": "a guess, made by putting other elements into another crystal's structure, with its cell estimated from like compounds, by learned potentials and a fit to DFT's volumes"}, "ground_state": {"method": "r²SCAN+rVV10", "program": "our DFT code", "energy_above_hull_meV_per_atom": 1, "magnetic_order": "none"}, "notes_on_the_results": {"notes": ["The rest of the states lies in shells that aren't named, such as most elements' outer s, or in no orbital, as between the atoms. At the conduction-band bottom it is so large that the named shells are a poor description. Most metals' empty p shells aren't projected on, so their neighbours' counts and shares take in part of that weight.", "The remaining notes are on the crystal's structure and ground state.", "The crystal's relaxation moved far from the starting structure."]}, "run_times": {"this_property": ["Our DFT code, r²SCAN+rVV10 single point with density of states (5 atoms, 150 k-points, 1,200-point k-mesh for the density of states): 47 s on 16 vCPUs (Intel Xeon)."]}}